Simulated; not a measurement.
{"material": "F-43m ZnS(110) on Cmcm BaZnOS(010)", "family": "junctions of semiconductors and insulators", "design": {"substrate": "BaZnOS", "film": "ZnS", "fit": 1}, "method": "One abrupt interface between two stoichiometric slabs in vacuum, at 0 K, with the film strained to the substrate. Indices are on the axes of each space group's standard setting. Each crystal was relaxed beforehand in r²SCAN+rVV10 in VASP. The learned potential PET-MAD ranked its faces and endings, and with D3 chose the arrangement, and but for magnetic metals and some other magnets set the film's thinning and inner displacements and each slab's far face, which DFT holds as they are. r²SCAN+rVV10 in our DFT code (PAW, 480 eV, dipole correction) relaxed up to 6 Å on each side of the interface, and the same atoms of each slab alone, for up to three pairs of endings. The values are those of the pair with the highest work of separation less the cost of its two cuts, which is the potential's less what the bare slabs gain in DFT. Band edges are those of the unstrained bulk crystals in HSE06, plus any spin–orbit shift from r²SCAN in VASP, lined up by the atoms' potentials in each slab's middle, and followed to the interface along any field there.", "check_against_measurements": {"summary": "The valence offsets were compared with published measurements on 103 pairs, whatever face was measured, and the conduction offsets on 40, many of them derived from measured gaps. They were 0.91 and 0.93 eV off (root mean square). Half of the valence offsets were within 0.38 eV, but 19 missed by over 1 eV, and the worst by 3.9 eV. Sorted afterwards, those with a face that is said to be made neutral by a partly filled plane, or with a warning of a field, did no better than predicting no change, and those with a gap of over 6 eV were about 1.2 eV off. The work and the dipole are unchecked. About a fifth of the library was added after this comparison: most of its magnets, ordered alloys and semimetals, every crystal of over 24 atoms, and those with Pr, Nd or a noble gas.", "properties": {"valence offset": {"bar": "missed, with a mean error in a change of 0.92 eV, against a bar of 0.35 and 1.76 for predicting no change", "least_change_taken_as_resolved": "0.95 eV"}, "conduction offset": {"bar": "missed, with a mean error in a change of 0.70 eV, against a bar of 0.35 and 1.42 for predicting no change", "least_change_taken_as_resolved": "0.95 eV"}}}, "known_limit": "Our DFT code often warns that a k-mesh, which is shifted off Γ, lacks the crystal's symmetry. For 107 bulk crystals with that warning, the HSE06 gaps were within 0.1 eV of VASP's. Its effect on the slabs is untested.", "warnings": ["Nothing tests how far the two crystals would react in time, or whether this interface could be grown. Other faces, endings or oxygen contents can give very different values."], "substrate": {"formula": "BaZnOS", "space_group": "Cmcm", "lattice_lengths_A": [3.932, 12.838, 6.094], "face": "(010)", "cells_in_the_ending": 1, "outer_planes_before_relaxing": "S, BaZn at 1.2 Å, O₂ at 2.5 Å", "on_the_relaxed_bare_face": "each element's outermost atom lies at a depth of 0.0 Å for S, 1.2 Å for Zn, 1.2 Å for Ba and 2.5 Å for O", "hse06_gap_eV": 3.38, "r2scan_rvv10_gap_without_spin_orbit_coupling_eV": 2.62, "spin_orbit_coupling_included": true, "bare_ionisation_energy_eV": 6.26, "bare_electron_affinity_eV": 2.88}, "film": {"formula": "ZnS", "space_group": "F-43m", "lattice_lengths_A": [5.37, 5.37, 5.37], "face": "(110)", "cells_in_the_ending": 1, "outer_planes_before_relaxing": "ZnS, ZnS at 1.9 Å", "on_the_relaxed_bare_face": "each element's outermost atom lies at a depth of 0.0 Å for S and 0.6 Å for Zn", "note": "The lattice lengths are the unstrained crystal's, and the bare levels the strained film's.", "hse06_gap_eV": 3.4, "r2scan_rvv10_gap_without_spin_orbit_coupling_eV": 2.7, "spin_orbit_coupling_included": true, "bare_ionisation_energy_eV": 6.79, "bare_electron_affinity_eV": 3.39}, "fit": "6 cells of ZnS(110) on 5 of BaZnOS(010), with [1-10] along [10-1], in 119.8 Å² and 240 atoms; the film is strained by +2.6% and −4.6% in the plane and +0.1% along its normal", "values": {"valence_offset_eV": 0.19, "conduction_offset_eV": 0.22, "work_of_separation_J_per_m2": 0.32, "shortest_distance_across_A": 2.44, "interface_dipole_eV": 0.73, "alignment": "staggered (type II), with the lower conduction edge in BaZnOS and the higher valence edge in ZnS"}, "standard_errors": {}, "definitions": {"valence_offset_eV": "The film's valence edge less the substrate's.", "conduction_offset_eV": "The film's conduction edge less the substrate's.", "work_of_separation_J_per_m2": "The energy to part the interface into two relaxed slabs, with the film still strained.", "shortest_distance_across_A": "The shortest distance between an atom of the substrate and one of the film.", "interface_dipole_eV": "How far joining raises the film's levels against the substrate's, from where a common vacuum level puts them."}, "search": ["the learned potential PET-MAD, with D3's dispersion, relaxed 32 placings, and has a work of separation of 0.35 J/m² for this one", "BaZnOS ends, before relaxing and in one cell of its face, in S, BaZn at 1.2 Å, O₂ at 2.5 Å", "ZnS ends, before relaxing and in one cell of its face, in ZnS, ZnS at 1.9 Å"], "other_endings": [], "bonding": "shortest distance across 2.44 Å (Zn–S, the film's atom first); contacts within 1.17 times their covalent radii and 0.7 Å of both atoms' shortest: Zn–S 2.5 per nm² at 2.44–2.58 Å, S–Ba 4.2 per nm² at 3.36–3.70 Å, Zn–Ba 0.8 per nm² at 3.93 Å", "structure": {"cell_A": [[3.932, 6.094, 0.0], [-15.728, 6.094, 0.0], [0.0, 0.0, 50.4]], "symbols": "S Ba Zn O O Zn Ba S S Ba Zn O O Zn Ba S S Ba Zn O O Zn Ba S S Ba Zn O O Zn Ba S S Ba Zn O O Zn Ba S S Ba Zn O O Zn Ba S S Ba Zn O O Zn Ba S S Ba Zn O O Zn Ba S S Ba Zn O O Zn Ba S S Ba Zn O O Zn Ba S S Ba Zn O O Zn Ba S S Ba Zn O O Zn Ba S S Ba Zn O O Zn Ba S S Ba Zn O O Zn Ba S S Ba Zn O O Zn Ba S Zn S Zn S Zn S Zn S Zn S Zn S Zn S Zn S Zn S Zn S Zn S Zn S Zn S Zn S Zn S Zn S Zn S Zn S Zn S Zn S Zn S Zn S Zn S Zn S Zn S Zn S Zn S Zn S Zn S Zn S Zn S Zn S Zn S Zn S Zn S Zn S Zn S Zn S Zn S Zn S Zn S Zn S Zn S Zn S Zn S Zn S Zn S Zn S Zn S Zn S Zn S Zn S Zn S Zn S Zn S Zn S Zn S Zn S Zn S Zn S", "substrate_atoms": 120, "positions_from_the_learned_potential_A": [[-9.83, 7.62, 6.63], [-9.83, 10.66, 7.8], [-11.8, 7.62, 7.8], [-11.8, 9.17, 9.09], [-11.8, 6.06, 9.08], [-7.86, 10.66, 10.38], [-9.83, 7.62, 10.44], [-9.83, 10.67, 11.58], [-11.8, 7.62, 13.03], [-11.8, 10.67, 14.14], [-9.83, 7.62, 14.25], [-9.83, 9.14, 15.51], [-9.83, 6.09, 15.51], [-9.83, 10.67, 16.78], [-7.86, 7.62, 16.88], [-11.8, 10.67, 18.0], [-9.82, 7.62, 19.37], [-9.83, 10.62, 20.61], [-11.7, 7.56, 20.67], [-11.69, 9.08, 21.92], [-11.63, 6.09, 22.0], [-11.73, 4.55, 23.28], [-9.88, 7.62, 23.53], [-9.93, 10.94, 24.15], [-5.9, 7.62, 6.63], [-9.83, 4.57, 7.8], [-7.87, 7.62, 7.8], [-7.87, 9.17, 9.09], [-7.87, 6.06, 9.08], [-7.86, 4.57, 10.38], [-5.89, 7.62, 10.44], [-9.83, 4.57, 11.58], [-7.86, 7.62, 13.03], [-11.8, 4.57, 14.14], [-5.9, 7.62, 14.25], [-5.9, 9.14, 15.51], [-5.9, 6.09, 15.51], [-9.83, 4.57, 16.78], [-3.93, 7.62, 16.88], [-11.8, 4.57, 18.0], [-5.97, 7.58, 19.47], [-9.86, 4.57, 20.54], [-7.96, 7.61, 20.73], [-7.93, 9.1, 22.02], [-8.09, 6.13, 22.03], [-7.99, 4.5, 23.17], [-5.87, 7.52, 23.21], [-9.82, 4.28, 24.58], [-1.97, 7.62, 6.63], [-5.9, 4.57, 7.8], [-3.93, 7.62, 7.8], [-7.87, 3.07, 9.09], [-3.93, 6.06, 9.08], [-3.93, 4.57, 10.38], [-1.96, 7.62, 10.44], [-5.9, 4.57, 11.58], [-3.93, 7.62, 13.03], [-7.86, 4.57, 14.14], [-1.97, 7.62, 14.25], [-5.9, 3.05, 15.51], [-1.97, 6.09, 15.51], [-5.9, 4.57, 16.78], [-0.0, 7.62, 16.88], [-7.86, 4.57, 18.0], [-1.91, 7.67, 19.46], [-5.91, 4.58, 20.58], [-3.94, 7.62, 20.56], [-4.05, 9.11, 21.85], [-3.85, 6.11, 21.81], [-3.84, 4.61, 23.11], [-1.97, 7.7, 23.2], [-5.89, 4.54, 23.97], [-13.76, 7.62, 6.63], [1.97, 4.57, 7.8], [-0.0, 1.52, 7.8], [-0.0, 3.07, 9.09], [-11.8, 12.15, 9.08], [-11.8, 10.66, 10.38], [-13.76, 7.62, 10.44], [1.97, 4.57, 11.58], [0.0, 1.52, 13.03], [0.0, 4.57, 14.14], [-13.76, 7.62, 14.25], [-13.76, 9.14, 15.51], [-13.76, 6.09, 15.51], [1.97, 4.57, 16.78], [-11.8, 7.62, 16.88], [0.0, 4.57, 18.0], [-13.75, 7.59, 19.53], [1.95, 4.61, 20.52], [-0.08, 1.54, 20.63], [-0.09, 3.02, 21.95], [3.78, 6.11, 21.86], [-11.9, 10.65, 23.1], [-13.76, 7.68, 23.11], [2.0, 4.34, 24.34], [-1.97, 1.52, 6.63], [-1.96, 4.57, 7.8], [-0.0, 7.62, 7.8], [-3.94, 3.07, 9.09], [-0.0, 6.06, 9.08], [-0.0, 4.57, 10.38], [-1.96, 1.53, 10.44], [-1.97, 4.57, 11.58], [-3.93, 1.52, 13.03], [-3.93, 4.57, 14.14], [-1.97, 1.52, 14.25], [-1.97, 3.05, 15.51], [1.97, 6.09, 15.51], [-1.97, 4.57, 16.78], [-0.0, 1.52, 16.88], [-3.93, 4.57, 18.0], [-1.97, 1.54, 19.34], [-1.93, 4.57, 20.54], [-3.84, 1.53, 20.68], [-3.72, 2.99, 21.99], [0.07, 6.11, 21.93], [0.03, 4.57, 23.21], [-1.91, 1.48, 23.46], [-1.96, 4.86, 24.38], [-5.86, 2.32, 43.16], [-1.96, 6.27, 43.77], [-7.5, 5.59, 41.83], [-7.28, 3.28, 41.7], [-6.17, 2.53, 39.8], [-3.99, 3.27, 39.85], [-0.94, 5.58, 37.93], [-7.28, 3.28, 37.93], [-6.18, 2.53, 36.03], [-2.04, 6.33, 36.03], [-7.49, 5.58, 34.13], [-7.28, 3.28, 34.13], [-6.18, 2.53, 32.23], [-4.0, 3.28, 32.23], [-7.46, 5.54, 30.38], [-7.26, 3.25, 30.35], [-6.14, 2.46, 28.46], [-4.07, 3.46, 28.56], [-7.06, 5.39, 26.93], [-7.1, 3.2, 26.54], [2.66, 5.36, 43.16], [-13.1, 9.32, 43.77], [-2.91, 2.54, 41.83], [1.24, 6.33, 41.7], [2.35, 5.57, 39.8], [-15.13, 6.32, 39.85], [-12.08, 8.62, 37.93], [1.24, 6.33, 37.93], [2.34, 5.58, 36.03], [-13.18, 9.37, 36.03], [-2.9, 2.53, 34.13], [1.24, 6.33, 34.13], [2.34, 5.58, 32.23], [-15.14, 6.33, 32.23], [-2.89, 2.55, 30.37], [1.25, 6.34, 30.29], [2.27, 5.65, 28.26], [-15.11, 6.16, 28.29], [-2.66, 2.46, 27.18], [1.03, 6.47, 26.45], [-8.49, 8.41, 43.16], [-8.51, 6.27, 43.77], [-14.05, 5.59, 41.83], [-9.9, 9.38, 41.7], [-8.79, 8.62, 39.8], [-6.61, 9.36, 39.85], [-7.49, 5.58, 37.93], [-9.9, 9.37, 37.93], [-8.8, 8.62, 36.03], [-8.59, 6.33, 36.03], [-14.04, 5.58, 34.13], [-9.9, 9.37, 34.13], [-8.8, 8.62, 32.23], [-6.62, 9.37, 32.23], [-14.06, 5.57, 30.3], [-9.89, 9.36, 30.36], [-8.71, 8.52, 28.55], [-6.63, 9.48, 28.49], [-9.85, 11.32, 26.56], [-9.72, 9.05, 26.6], [-3.9, 5.36, 43.16], [-3.93, 3.22, 43.77], [-5.53, 8.64, 41.83], [-5.32, 6.33, 41.7], [-4.2, 5.57, 39.8], [-2.02, 6.32, 39.85], [-2.9, 2.53, 37.93], [-5.31, 6.33, 37.93], [-4.21, 5.58, 36.03], [-4.0, 3.28, 36.03], [-5.52, 8.62, 34.13], [-5.31, 6.33, 34.13], [-4.21, 5.58, 32.23], [-2.04, 6.33, 32.23], [-5.51, 8.66, 30.35], [-5.32, 6.36, 30.33], [-4.25, 5.81, 28.33], [-2.01, 6.26, 28.38], [-5.39, 8.93, 26.66], [-5.28, 6.64, 26.4], [0.69, 2.32, 43.16], [-15.07, 6.27, 43.77], [-0.94, 5.59, 41.83], [-0.73, 3.28, 41.7], [0.39, 2.53, 39.8], [-13.16, 9.36, 39.85], [-14.04, 5.58, 37.93], [-0.73, 3.28, 37.93], [0.38, 2.53, 36.03], [-15.14, 6.33, 36.03], [-0.94, 5.58, 34.13], [-0.73, 3.28, 34.13], [0.38, 2.53, 32.23], [-13.18, 9.37, 32.23], [-0.93, 5.55, 30.32], [-0.69, 3.24, 30.31], [0.43, 2.36, 28.44], [-13.23, 9.44, 28.52], [-0.91, 5.24, 26.58], [-0.58, 2.98, 26.52], [-10.45, 5.36, 43.16], [-6.55, 9.32, 43.77], [-12.08, 8.64, 41.83], [-11.87, 6.33, 41.7], [-10.75, 5.57, 39.8], [-8.57, 6.32, 39.85], [-5.52, 8.62, 37.93], [-11.87, 6.33, 37.93], [-10.77, 5.58, 36.03], [-6.62, 9.37, 36.03], [-12.08, 8.62, 34.13], [-11.87, 6.33, 34.13], [-10.77, 5.58, 32.23], [-8.59, 6.33, 32.23], [-12.06, 8.63, 30.38], [-11.88, 6.34, 30.31], [-10.79, 5.66, 28.34], [-8.54, 6.24, 28.46], [-11.81, 8.47, 27.12], [-11.83, 6.38, 26.39]], "relaxed_positions_A": [[-9.83, 7.62, 6.63], [-9.83, 10.66, 7.8], [-11.8, 7.62, 7.8], [-11.8, 9.17, 9.09], [-11.8, 6.06, 9.08], [-7.86, 10.66, 10.38], [-9.83, 7.62, 10.44], [-9.83, 10.67, 11.58], [-11.8, 7.62, 13.03], [-11.8, 10.67, 14.14], [-9.83, 7.62, 14.25], [-9.83, 9.14, 15.51], [-9.83, 6.09, 15.51], [-9.83, 10.67, 16.78], [-7.86, 7.62, 16.88], [-11.8, 10.67, 18.0], [-9.82, 7.62, 19.37], [-9.83, 10.62, 20.61], [-11.7, 7.56, 20.66], [-11.68, 9.08, 21.91], [-11.62, 6.09, 22.0], [-11.73, 4.55, 23.27], [-9.88, 7.62, 23.51], [-9.93, 10.95, 24.15], [-5.9, 7.62, 6.63], [-9.83, 4.57, 7.8], [-7.87, 7.62, 7.8], [-7.87, 9.17, 9.09], [-7.87, 6.06, 9.08], [-7.86, 4.57, 10.38], [-5.89, 7.62, 10.44], [-9.83, 4.57, 11.58], [-7.86, 7.62, 13.03], [-11.8, 4.57, 14.14], [-5.9, 7.62, 14.25], [-5.9, 9.14, 15.51], [-5.9, 6.09, 15.51], [-9.83, 4.57, 16.78], [-3.93, 7.62, 16.88], [-11.8, 4.57, 18.0], [-5.98, 7.57, 19.48], [-9.86, 4.57, 20.54], [-7.97, 7.61, 20.73], [-7.93, 9.1, 22.02], [-8.1, 6.13, 22.03], [-8.0, 4.5, 23.17], [-5.89, 7.52, 23.19], [-9.82, 4.27, 24.59], [-1.97, 7.62, 6.63], [-5.9, 4.57, 7.8], [-3.93, 7.62, 7.8], [-7.87, 3.07, 9.09], [-3.93, 6.06, 9.08], [-3.93, 4.57, 10.38], [-1.96, 7.62, 10.44], [-5.9, 4.57, 11.58], [-3.93, 7.62, 13.03], [-7.86, 4.57, 14.14], [-1.97, 7.62, 14.25], [-5.9, 3.05, 15.51], [-1.97, 6.09, 15.51], [-5.9, 4.57, 16.78], [0.0, 7.62, 16.88], [-7.86, 4.57, 18.0], [-1.91, 7.67, 19.47], [-5.91, 4.57, 20.58], [-3.94, 7.62, 20.57], [-4.05, 9.11, 21.85], [-3.84, 6.12, 21.82], [-3.84, 4.62, 23.11], [-1.97, 7.71, 23.18], [-5.89, 4.55, 23.97], [-13.76, 7.62, 6.63], [1.97, 4.57, 7.8], [-0.0, 1.52, 7.8], [-0.0, 3.07, 9.09], [-11.8, 12.15, 9.08], [-11.8, 10.66, 10.38], [-13.76, 7.62, 10.44], [1.97, 4.57, 11.58], [0.0, 1.52, 13.03], [0.0, 4.57, 14.14], [-13.76, 7.62, 14.25], [-13.76, 9.14, 15.51], [-13.76, 6.09, 15.51], [1.97, 4.57, 16.78], [-11.8, 7.62, 16.88], [0.0, 4.57, 18.0], [-13.75, 7.59, 19.54], [1.95, 4.61, 20.52], [-0.08, 1.54, 20.63], [-0.1, 3.02, 21.95], [3.77, 6.11, 21.86], [-11.9, 10.65, 23.1], [-13.76, 7.68, 23.08], [2.01, 4.32, 24.35], [-1.97, 1.52, 6.63], [-1.96, 4.57, 7.8], [-0.0, 7.62, 7.8], [-3.94, 3.07, 9.09], [-0.0, 6.06, 9.08], [-0.0, 4.57, 10.38], [-1.96, 1.53, 10.44], [-1.97, 4.57, 11.58], [-3.93, 1.52, 13.03], [-3.93, 4.57, 14.14], [-1.97, 1.52, 14.25], [-1.97, 3.05, 15.51], [1.97, 6.09, 15.51], [-1.97, 4.57, 16.78], [0.0, 1.52, 16.88], [-3.93, 4.57, 18.0], [-1.97, 1.54, 19.34], [-1.93, 4.57, 20.54], [-3.83, 1.53, 20.68], [-3.72, 2.99, 21.99], [0.09, 6.11, 21.95], [0.04, 4.57, 23.21], [-1.92, 1.47, 23.45], [-1.96, 4.87, 24.39], [-5.86, 2.32, 43.19], [-1.96, 6.27, 43.79], [-7.49, 5.59, 41.85], [-7.28, 3.29, 41.72], [-6.16, 2.53, 39.82], [-3.98, 3.27, 39.88], [-0.93, 5.58, 37.96], [-7.27, 3.28, 37.96], [-6.17, 2.53, 36.06], [-2.03, 6.33, 36.06], [-7.48, 5.58, 34.16], [-7.27, 3.28, 34.15], [-6.17, 2.53, 32.25], [-4.0, 3.28, 32.25], [-7.46, 5.54, 30.39], [-7.25, 3.25, 30.37], [-6.15, 2.45, 28.47], [-4.07, 3.46, 28.57], [-7.06, 5.38, 26.93], [-7.1, 3.18, 26.56], [2.66, 5.36, 43.19], [-13.1, 9.32, 43.79], [-2.9, 2.54, 41.85], [1.24, 6.33, 41.72], [2.36, 5.58, 39.82], [-15.12, 6.32, 39.88], [-12.07, 8.63, 37.96], [1.25, 6.33, 37.96], [2.35, 5.58, 36.06], [-13.17, 9.38, 36.06], [-2.9, 2.53, 34.16], [1.25, 6.33, 34.15], [2.35, 5.58, 32.25], [-15.14, 6.33, 32.25], [-2.89, 2.55, 30.39], [1.26, 6.34, 30.31], [2.27, 5.65, 28.28], [-15.1, 6.15, 28.3], [-2.66, 2.47, 27.18], [1.03, 6.47, 26.47], [-8.48, 8.41, 43.19], [-8.51, 6.27, 43.79], [-14.04, 5.59, 41.85], [-9.9, 9.38, 41.72], [-8.78, 8.62, 39.82], [-6.6, 9.37, 39.88], [-7.48, 5.58, 37.96], [-9.89, 9.38, 37.96], [-8.79, 8.63, 36.06], [-8.58, 6.33, 36.06], [-14.04, 5.58, 34.16], [-9.89, 9.38, 34.15], [-8.79, 8.63, 32.25], [-6.62, 9.38, 32.25], [-14.06, 5.57, 30.31], [-9.88, 9.36, 30.38], [-8.71, 8.52, 28.57], [-6.63, 9.48, 28.51], [-9.84, 11.33, 26.56], [-9.72, 9.06, 26.62], [-3.89, 5.36, 43.19], [-3.92, 3.23, 43.79], [-5.53, 8.64, 41.85], [-5.31, 6.33, 41.72], [-4.2, 5.58, 39.82], [-2.01, 6.32, 39.88], [-2.9, 2.53, 37.96], [-5.31, 6.33, 37.96], [-4.21, 5.58, 36.06], [-4.0, 3.28, 36.06], [-5.52, 8.63, 34.16], [-5.31, 6.33, 34.15], [-4.21, 5.58, 32.25], [-2.03, 6.33, 32.25], [-5.51, 8.66, 30.36], [-5.31, 6.36, 30.35], [-4.25, 5.8, 28.36], [-2.0, 6.26, 28.4], [-5.4, 8.93, 26.67], [-5.29, 6.64, 26.44], [0.69, 2.32, 43.19], [-15.06, 6.27, 43.79], [-0.94, 5.59, 41.85], [-0.72, 3.29, 41.72], [0.39, 2.53, 39.82], [-13.15, 9.37, 39.88], [-14.04, 5.58, 37.96], [-0.72, 3.28, 37.96], [0.38, 2.53, 36.06], [-15.14, 6.33, 36.06], [-0.93, 5.58, 34.16], [-0.72, 3.28, 34.15], [0.38, 2.53, 32.25], [-13.17, 9.38, 32.25], [-0.92, 5.55, 30.34], [-0.69, 3.24, 30.34], [0.43, 2.36, 28.47], [-13.23, 9.44, 28.54], [-0.91, 5.25, 26.58], [-0.57, 2.98, 26.54], [-10.45, 5.36, 43.19], [-6.54, 9.32, 43.79], [-12.08, 8.64, 41.85], [-11.86, 6.33, 41.72], [-10.75, 5.58, 39.82], [-8.57, 6.32, 39.88], [-5.52, 8.63, 37.96], [-11.86, 6.33, 37.96], [-10.76, 5.58, 36.06], [-6.62, 9.38, 36.06], [-12.07, 8.63, 34.16], [-11.86, 6.33, 34.15], [-10.76, 5.58, 32.25], [-8.58, 6.33, 32.25], [-12.06, 8.64, 30.39], [-11.88, 6.34, 30.33], [-10.79, 5.67, 28.37], [-8.54, 6.24, 28.47], [-11.82, 8.5, 27.11], [-11.82, 6.39, 26.41]], "largest_force_eV_per_A": 0.03}, "run_times": ["structure search with the learned potential PET-MAD and D3 (240 atoms): 399 s on 16 vCPUs (AMD EPYC).", "r²SCAN+rVV10 potentials and edges of a bulk crystal in our DFT code, 2 runs (2 to 8 atoms): 4 to 7 s each on 16 vCPUs (AMD EPYC, Intel Xeon).", "HSE06 band edges of a bulk crystal in our DFT code, 2 runs (2 to 8 atoms): 9 to 10 s each on 16 vCPUs (AMD EPYC, Intel Xeon).", "r²SCAN+rVV10 relaxation of a slab in our DFT code, 3 runs (120 to 240 atoms): 51 to 529 s each on 16 vCPUs (AMD EPYC, Intel Xeon).", "r²SCAN+rVV10 single point of a slab in our DFT code (240 atoms): 204 s on 60 vCPUs (AMD EPYC).", "r²SCAN+rVV10 single point of a slab in our DFT code, 2 runs (120 atoms): 73 to 85 s each on 16 vCPUs (AMD EPYC)."]}